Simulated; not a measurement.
{"material": "F-43m BP(111)B on Cmcm BaPdS₂(110)", "family": "junctions of semiconductors and insulators", "design": {"substrate": "BaPdS2", "film": "BP", "fit": 1}, "method": "One abrupt interface between two stoichiometric slabs in vacuum, at 0 K, with the film strained to the substrate. Indices are on the axes of each space group's standard setting. Each crystal was relaxed beforehand in r²SCAN+rVV10 in VASP. The learned potential PET-MAD ranked its faces and endings, and with D3 chose the arrangement, and but for magnetic metals and some other magnets set the film's thinning and inner displacements and each slab's far face, which DFT holds as they are. r²SCAN+rVV10 in our DFT code (PAW, 480 eV, dipole correction) relaxed up to 6 Å on each side of the interface, and the same atoms of each slab alone, for up to three pairs of endings. The values are those of the pair whose joined cell has the lowest energy in that DFT, once their unlike far faces are allowed for. The joined cells have the same atoms, and what one far face costs more than another is taken from single points of the same method, on slabs as wide as one repeat of the ending, which have those far faces, as the potential relaxed them, under the same top. Band edges are those of the unstrained bulk crystals in HSE06, plus any spin–orbit shift, lined up by the atoms' potentials in each slab's middle, and followed to the interface along any field there. The spin–orbit shifts of BaPdS₂ are from r²SCAN in VASP.", "check_against_measurements": {"summary": "The valence offsets were compared with published measurements on 103 pairs, whatever face was measured, and the conduction offsets on 40, many of them derived from measured gaps. They were 0.91 and 0.93 eV off (root mean square). Half of the valence offsets were within 0.38 eV, but 19 missed by over 1 eV, and the worst by 3.9 eV. Sorted afterwards, those with a face that is said to be made neutral by a partly filled plane, or with a warning of a field, did no better than predicting no change, and those with a gap of over 6 eV were about 1.2 eV off. The work and the dipole are unchecked. About a fifth of the library was added after this comparison: most of its magnets, ordered alloys and semimetals, every crystal of over 24 atoms, and those with Pr, Nd or a noble gas.", "properties": {"valence offset": {"bar": "missed, with a mean error in a change of 0.92 eV, against a bar of 0.35 and 1.76 for predicting no change", "least_change_taken_as_resolved": "0.95 eV"}, "conduction offset": {"bar": "missed, with a mean error in a change of 0.70 eV, against a bar of 0.35 and 1.42 for predicting no change", "least_change_taken_as_resolved": "0.95 eV"}}}, "known_limit": "Our DFT code often warns that a k-mesh, which is shifted off Γ, lacks the crystal's symmetry. For 107 bulk crystals with that warning, the HSE06 gaps were within 0.1 eV of VASP's. Its effect on the slabs is untested.", "warnings": ["Nothing tests how far the two crystals would react in time, or whether this interface could be grown. Other faces, endings or oxygen contents can give very different values."], "caution": "Some of these results are doubtful; see the notes after them.", "substrate": {"formula": "BaPdS2", "space_group": "Cmcm", "lattice_lengths_A": [6.777, 10.667, 5.605], "face": "(110)", "cells_in_the_ending": 1, "outer_planes_before_relaxing": "BaS, S at 1.2 Å, Pd₂ at 2.0 Å, S at 2.8 Å", "on_the_relaxed_bare_face": "each element's outermost atom lies at a depth of 0.0 Å for S, 0.2 Å for Ba and 1.9 Å for Pd", "hse06_gap_eV": 1.2, "r2scan_rvv10_gap_without_spin_orbit_coupling_eV": 0.33, "spin_orbit_coupling_included": true, "bare_ionisation_energy_eV": 4.14, "bare_electron_affinity_eV": 2.94}, "film": {"formula": "BP", "space_group": "F-43m", "lattice_lengths_A": [4.527, 4.527, 4.527], "face": "(111)B", "cells_in_the_ending": 4, "outer_planes_before_relaxing": "B, P₄ at 2.0 Å, B₄ at 2.6 Å", "on_the_relaxed_bare_face": "each element's outermost atom lies at a depth of 0.0 Å for B and 0.5 Å for P", "note": "The lattice lengths are the unstrained crystal's, and the bare levels the strained film's.", "hse06_gap_eV": 1.95, "r2scan_rvv10_gap_without_spin_orbit_coupling_eV": 1.38, "spin_orbit_coupling_included": false, "bare_ionisation_energy_eV": 5.71, "bare_electron_affinity_eV": 3.77}, "fit": "8 cells of BP(111)B on 2 of BaPdS₂(110), with [10-1] along [1-10], in 70.8 Å² and 208 atoms; the film is strained by +1.1% and −1.3% in the plane and +0.1% along its normal", "values": {"valence_offset_eV": 0.58, "conduction_offset_eV": 1.32, "work_of_separation_J_per_m2": 0.74, "shortest_distance_across_A": 1.82, "interface_dipole_eV": 2.15, "alignment": "staggered (type II), with the lower conduction edge in BaPdS₂ and the higher valence edge in BP"}, "standard_errors": {"valence_offset_eV": 0.08, "conduction_offset_eV": 0.08, "interface_dipole_eV": 0.08}, "definitions": {"valence_offset_eV": "The film's valence edge less the substrate's.", "conduction_offset_eV": "The film's conduction edge less the substrate's.", "work_of_separation_J_per_m2": "The energy to part the interface into two relaxed slabs, with the film still strained.", "shortest_distance_across_A": "The shortest distance between an atom of the substrate and one of the film.", "interface_dipole_eV": "How far joining raises the film's levels against the substrate's, from where a common vacuum level puts them.", "standard_errors": "Rough allowances for tied endings, a field in a slab, charge in r²SCAN's bands or a semimetal's gap on the k-mesh. They aren't statistical, and leave out the method's own error."}, "search": ["the learned potential PET-MAD, with D3's dispersion, relaxed 32 placings of 2 pairs of endings, and has a work of separation of 0.87 J/m² for this one", "BaPdS₂ ends, before relaxing and in one cell of its face, in BaS, S at 1.2 Å, Pd₂ at 2.0 Å, S at 2.8 Å", "BP(111)B is made neutral by a partly filled outer plane, and ends, before relaxing and in 4 cells of its face, in B, P₄ at 2.0 Å, B₄ at 2.6 Å"], "other_endings": ["in the same DFT with BP ending in P₃, B₄ at 0.7 Å, P₄ at 2.6 Å, which ranks 0.49 J/m² behind: valence offset −0.26 eV, conduction offset +0.48 eV, dipole +2.04 eV and work of separation 0.56 J/m², with a bare ionisation energy of 6.44 eV for BP and P–S nearest across (its joined cell's furthest atom, of B, moved 0.53 Å; less sure, for a field in a slab, next to no gap in the joined cell and states deep in a bare slab's gap)"], "bonding": "shortest distance across 1.82 Å (B–S, the film's atom first); contacts within 1.17 times their covalent radii and 0.7 Å of both atoms' shortest: B–S 4.2 per nm² at 1.82–1.88 Å, P–Ba 7.1 per nm² at 3.14–3.57 Å", "structure": {"cell_A": [[0.0, 6.319, 0.0], [-11.21, 0.0, 0.0], [0.0, 0.0, 60.48]], "symbols": "Ba S S Pd Pd S S Ba Ba S S Pd Pd S S Ba Ba S S Pd Pd S S Ba Ba S S Pd Pd S S Ba Ba S S Pd Pd S S Ba Ba S S Pd Pd S S Ba Ba S S Pd Pd S S Ba Ba S S Pd Pd S S Ba B B B P P P P B B B B P P P P B B B B P P P P B B B B P P P P B B B B P P P P B B B B P P P P B B B B P P P P B B B B P P P P B B B B P P P P B B B B P P P P B B B B P P P P B B B B P P P P B B B B P P P P B B B B P P P P B B B B P P P P B B B B P P P P B B B B P P P P B B B B P P P P B", "substrate_atoms": 64, "positions_from_the_learned_potential_A": [[-1.4, 1.13, 7.92], [-1.4, 4.35, 7.71], [-4.2, 6.27, 8.74], [-2.81, 4.51, 9.59], [-5.59, 4.5, 9.59], [-1.4, 2.8, 10.46], [-4.2, 4.59, 11.54], [-4.2, 1.38, 11.65], [-1.4, 4.12, 13.35], [-1.4, 0.94, 13.44], [-4.2, 2.68, 14.54], [-2.8, 0.95, 15.35], [-5.6, 0.95, 15.35], [-1.4, 5.54, 16.16], [-4.2, 0.96, 17.26], [-4.2, 4.1, 17.35], [-1.4, 0.49, 19.07], [-1.4, 3.63, 19.16], [-4.2, 5.36, 20.26], [-2.8, 3.63, 21.07], [-5.6, 3.63, 21.07], [-1.4, 1.9, 21.88], [-4.2, 3.64, 22.98], [-4.2, 0.46, 23.07], [-1.42, 3.1, 24.74], [-1.27, 6.2, 25.01], [-4.19, 1.76, 25.91], [-2.79, 0.08, 26.86], [-5.54, 6.27, 26.71], [-1.57, 4.99, 28.35], [-4.14, 0.14, 28.79], [-4.47, 3.2, 28.65], [-7.0, 1.13, 7.92], [-7.01, 4.35, 7.71], [-9.81, 6.27, 8.74], [-8.41, 4.51, 9.59], [-11.2, 4.5, 9.59], [-7.0, 2.8, 10.46], [-9.81, 4.59, 11.54], [-9.81, 1.38, 11.65], [-7.01, 4.12, 13.35], [-7.01, 0.94, 13.44], [-9.81, 2.68, 14.54], [-8.41, 0.95, 15.35], [0.0, 0.95, 15.35], [-7.01, 5.54, 16.16], [-9.81, 0.96, 17.26], [-9.81, 4.1, 17.35], [-7.01, 0.49, 19.07], [-7.01, 3.63, 19.16], [-9.81, 5.36, 20.26], [-8.41, 3.63, 21.07], [0.0, 3.63, 21.07], [-7.01, 1.9, 21.88], [-9.81, 3.64, 22.98], [-9.81, 0.46, 23.07], [-7.02, 3.25, 24.73], [-7.02, 0.06, 24.85], [-9.81, 1.94, 25.95], [-8.35, 0.24, 26.81], [-0.04, 0.31, 27.02], [-7.03, 4.71, 27.6], [-9.65, 0.7, 28.69], [-9.71, 3.76, 28.62], [-8.51, 5.41, 52.76], [-0.02, 0.63, 52.77], [-8.51, 2.16, 52.76], [-10.37, 2.29, 52.58], [-7.47, 0.63, 52.59], [-10.37, 5.29, 52.58], [-7.54, 3.79, 52.53], [-7.53, 0.62, 50.54], [-10.34, 2.21, 50.54], [-7.53, 3.79, 50.49], [-10.34, 5.35, 50.54], [-9.4, 3.79, 49.88], [-6.59, 2.2, 49.88], [-9.4, 0.62, 49.9], [-6.59, 5.37, 49.88], [-6.59, 2.2, 47.92], [-9.39, 3.78, 47.92], [-6.59, 5.36, 47.92], [-9.39, 0.62, 47.92], [-8.45, 5.36, 47.27], [-0.04, 0.62, 47.27], [-8.45, 2.2, 47.27], [-0.04, 3.78, 47.27], [-0.05, 0.62, 45.31], [-8.46, 5.36, 45.31], [-0.05, 3.78, 45.31], [-8.46, 2.2, 45.31], [-7.52, 0.62, 44.65], [-10.32, 2.2, 44.65], [-7.52, 3.78, 44.65], [-10.32, 5.36, 44.65], [-10.33, 2.2, 42.69], [-7.52, 0.62, 42.69], [-10.33, 5.36, 42.69], [-7.52, 3.78, 42.69], [-6.58, 2.2, 42.03], [-9.39, 3.78, 42.03], [-6.58, 5.36, 42.03], [-9.39, 0.62, 42.03], [-9.39, 3.78, 40.07], [-6.59, 2.2, 40.07], [-9.39, 0.62, 40.07], [-6.59, 5.36, 40.07], [-0.04, 0.62, 39.42], [-8.45, 5.36, 39.42], [-0.04, 3.78, 39.42], [-8.45, 2.2, 39.42], [-8.46, 5.36, 37.46], [-0.05, 0.62, 37.46], [-8.46, 2.2, 37.46], [-0.05, 3.78, 37.46], [-10.32, 2.2, 36.8], [-7.52, 0.62, 36.8], [-10.32, 5.36, 36.8], [-7.52, 3.78, 36.8], [-7.49, 0.62, 34.87], [-10.33, 2.21, 34.86], [-7.51, 3.78, 34.83], [-10.32, 5.34, 34.86], [-9.37, 3.78, 34.17], [-6.57, 2.2, 34.17], [-9.37, 0.62, 34.36], [-6.57, 5.37, 34.17], [-6.55, 2.18, 32.18], [-9.43, 3.77, 32.17], [-6.56, 5.38, 32.17], [-9.37, 0.62, 32.51], [-8.47, 5.42, 31.62], [-11.13, 0.61, 31.65], [-8.47, 2.11, 31.61], [-0.03, 3.77, 31.48], [-9.42, 0.55, 30.54], [-2.9, 2.25, 52.76], [-5.62, 3.79, 52.77], [-2.9, 5.32, 52.76], [-4.76, 5.45, 52.58], [-1.86, 3.79, 52.59], [-4.76, 2.13, 52.58], [-1.93, 0.63, 52.53], [-1.92, 3.78, 50.54], [-4.74, 5.37, 50.54], [-1.93, 0.63, 50.49], [-4.74, 2.2, 50.54], [-3.79, 0.63, 49.88], [-0.98, 5.36, 49.88], [-3.79, 3.78, 49.9], [-0.98, 2.21, 49.88], [-0.99, 5.36, 47.92], [-3.79, 0.62, 47.92], [-0.99, 2.2, 47.92], [-3.79, 3.78, 47.92], [-2.85, 2.2, 47.27], [-5.65, 3.78, 47.27], [-2.85, 5.36, 47.27], [-5.65, 0.62, 47.27], [-5.66, 3.78, 45.31], [-2.85, 2.2, 45.31], [-5.66, 0.62, 45.31], [-2.85, 5.36, 45.31], [-1.91, 3.78, 44.65], [-4.71, 5.36, 44.65], [-1.91, 0.62, 44.65], [-4.71, 2.2, 44.65], [-4.72, 5.36, 42.69], [-1.92, 3.78, 42.69], [-4.72, 2.2, 42.69], [-1.92, 0.62, 42.69], [-0.98, 5.36, 42.03], [-3.78, 0.62, 42.03], [-0.98, 2.2, 42.03], [-3.78, 3.78, 42.03], [-3.79, 0.62, 40.07], [-0.99, 5.36, 40.07], [-3.79, 3.78, 40.07], [-0.99, 2.2, 40.07], [-5.65, 3.78, 39.42], [-2.85, 2.2, 39.42], [-5.65, 0.62, 39.42], [-2.85, 5.36, 39.42], [-2.85, 2.2, 37.46], [-5.66, 3.78, 37.46], [-2.85, 5.36, 37.46], [-5.66, 0.62, 37.46], [-4.71, 5.36, 36.8], [-1.91, 3.78, 36.8], [-4.71, 2.2, 36.8], [-1.91, 0.62, 36.8], [-1.91, 3.78, 34.83], [-4.71, 5.37, 34.83], [-1.91, 0.62, 34.83], [-4.71, 2.21, 34.82], [-3.76, 0.63, 34.17], [-0.96, 5.36, 34.17], [-3.76, 3.8, 34.15], [-0.96, 2.2, 34.16], [-0.92, 5.33, 32.18], [-3.75, 0.66, 32.2], [-0.95, 2.22, 32.17], [-3.77, 3.78, 32.17], [-2.81, 2.21, 31.51], [-5.65, 3.78, 31.54], [-2.79, 5.4, 31.54], [-5.6, 0.62, 31.57], [-2.74, 5.61, 29.61]], "relaxed_positions_A": [[-1.4, 1.13, 7.92], [-1.4, 4.35, 7.71], [-4.2, 6.27, 8.74], [-2.81, 4.51, 9.59], [-5.59, 4.5, 9.59], [-1.4, 2.8, 10.46], [-4.2, 4.59, 11.54], [-4.2, 1.38, 11.65], [-1.4, 4.12, 13.35], [-1.4, 0.94, 13.44], [-4.2, 2.68, 14.54], [-2.8, 0.95, 15.35], [-5.6, 0.95, 15.35], [-1.4, 5.54, 16.16], [-4.2, 0.96, 17.26], [-4.2, 4.1, 17.35], [-1.4, 0.49, 19.07], [-1.4, 3.63, 19.16], [-4.2, 5.36, 20.26], [-2.8, 3.63, 21.07], [-5.6, 3.63, 21.07], [-1.4, 1.9, 21.88], [-4.2, 3.64, 22.98], [-4.2, 0.46, 23.07], [-1.42, 3.11, 24.77], [-1.3, 6.21, 25.0], [-4.2, 1.78, 25.91], [-2.82, 0.09, 26.87], [-5.55, 6.26, 26.66], [-1.55, 5.0, 28.35], [-4.21, 0.04, 28.83], [-4.42, 3.12, 28.68], [-7.0, 1.13, 7.92], [-7.01, 4.35, 7.71], [-9.81, 6.27, 8.74], [-8.41, 4.51, 9.59], [-11.2, 4.5, 9.59], [-7.0, 2.8, 10.46], [-9.81, 4.59, 11.54], [-9.81, 1.38, 11.65], [-7.01, 4.12, 13.35], [-7.01, 0.94, 13.44], [-9.81, 2.68, 14.54], [-8.41, 0.95, 15.35], [0.0, 0.95, 15.35], [-7.01, 5.54, 16.16], [-9.81, 0.96, 17.26], [-9.81, 4.1, 17.35], [-7.01, 0.49, 19.07], [-7.01, 3.63, 19.16], [-9.81, 5.36, 20.26], [-8.41, 3.63, 21.07], [0.0, 3.63, 21.07], [-7.01, 1.9, 21.88], [-9.81, 3.64, 22.98], [-9.81, 0.46, 23.07], [-7.01, 3.2, 24.77], [-7.02, 0.01, 24.83], [-9.82, 1.93, 25.96], [-8.36, 0.21, 26.79], [-0.08, 0.31, 27.01], [-7.01, 4.7, 27.58], [-9.66, 0.67, 28.66], [-9.69, 3.75, 28.69], [-8.49, 5.41, 52.76], [-0.0, 0.63, 52.76], [-8.49, 2.16, 52.76], [-10.35, 2.28, 52.58], [-7.45, 0.63, 52.59], [-10.35, 5.29, 52.58], [-7.52, 3.79, 52.53], [-7.51, 0.62, 50.54], [-10.32, 2.21, 50.54], [-7.52, 3.78, 50.49], [-10.32, 5.35, 50.54], [-9.38, 3.78, 49.88], [-6.57, 2.2, 49.88], [-9.38, 0.62, 49.9], [-6.57, 5.37, 49.88], [-6.57, 2.2, 47.92], [-9.38, 3.78, 47.92], [-6.57, 5.36, 47.92], [-9.38, 0.62, 47.92], [-8.43, 5.36, 47.27], [-0.03, 0.62, 47.27], [-8.43, 2.2, 47.27], [-0.03, 3.78, 47.27], [-0.03, 0.62, 45.31], [-8.44, 5.36, 45.31], [-0.03, 3.78, 45.31], [-8.44, 2.2, 45.31], [-7.5, 0.62, 44.65], [-10.3, 2.2, 44.65], [-7.5, 3.78, 44.65], [-10.3, 5.36, 44.65], [-10.31, 2.2, 42.69], [-7.51, 0.62, 42.69], [-10.31, 5.36, 42.69], [-7.51, 3.78, 42.69], [-6.57, 2.2, 42.03], [-9.37, 3.78, 42.03], [-6.57, 5.36, 42.03], [-9.37, 0.62, 42.03], [-9.38, 3.78, 40.07], [-6.57, 2.2, 40.07], [-9.38, 0.62, 40.07], [-6.57, 5.36, 40.07], [-0.03, 0.62, 39.42], [-8.43, 5.36, 39.42], [-0.03, 3.78, 39.42], [-8.43, 2.2, 39.42], [-8.44, 5.36, 37.45], [-0.03, 0.62, 37.45], [-8.44, 2.2, 37.45], [-0.03, 3.78, 37.45], [-10.3, 2.2, 36.8], [-7.5, 0.62, 36.8], [-10.3, 5.36, 36.8], [-7.5, 3.78, 36.8], [-7.48, 0.62, 34.86], [-10.32, 2.21, 34.86], [-7.5, 3.78, 34.82], [-10.31, 5.34, 34.86], [-9.36, 3.77, 34.17], [-6.56, 2.19, 34.16], [-9.36, 0.62, 34.34], [-6.56, 5.37, 34.17], [-6.56, 2.19, 32.15], [-9.43, 3.77, 32.18], [-6.56, 5.38, 32.16], [-9.37, 0.62, 32.49], [-8.48, 5.42, 31.6], [-11.14, 0.62, 31.64], [-8.47, 2.12, 31.59], [-0.04, 3.77, 31.47], [-9.43, 0.55, 30.53], [-2.89, 2.25, 52.76], [-5.61, 3.79, 52.76], [-2.88, 5.32, 52.76], [-4.74, 5.44, 52.58], [-1.85, 3.79, 52.59], [-4.75, 2.13, 52.58], [-1.91, 0.63, 52.53], [-1.91, 3.78, 50.54], [-4.72, 5.37, 50.54], [-1.91, 0.62, 50.49], [-4.72, 2.19, 50.54], [-3.78, 0.62, 49.88], [-0.97, 5.36, 49.88], [-3.77, 3.78, 49.9], [-0.97, 2.21, 49.88], [-0.97, 5.36, 47.92], [-3.77, 0.62, 47.92], [-0.97, 2.2, 47.92], [-3.77, 3.78, 47.92], [-2.83, 2.2, 47.27], [-5.63, 3.78, 47.27], [-2.83, 5.36, 47.27], [-5.63, 0.62, 47.27], [-5.64, 3.78, 45.31], [-2.84, 2.2, 45.31], [-5.64, 0.62, 45.31], [-2.84, 5.36, 45.31], [-1.9, 3.78, 44.65], [-4.7, 5.36, 44.65], [-1.9, 0.62, 44.65], [-4.7, 2.2, 44.65], [-4.71, 5.36, 42.69], [-1.9, 3.78, 42.69], [-4.71, 2.2, 42.69], [-1.9, 0.62, 42.69], [-0.96, 5.36, 42.03], [-3.76, 0.62, 42.03], [-0.96, 2.2, 42.03], [-3.76, 3.78, 42.03], [-3.77, 0.62, 40.07], [-0.97, 5.36, 40.07], [-3.77, 3.78, 40.07], [-0.97, 2.2, 40.07], [-5.63, 3.78, 39.42], [-2.83, 2.2, 39.42], [-5.63, 0.62, 39.42], [-2.83, 5.36, 39.42], [-2.84, 2.2, 37.45], [-5.64, 3.78, 37.45], [-2.84, 5.36, 37.45], [-5.64, 0.62, 37.45], [-4.7, 5.36, 36.8], [-1.9, 3.78, 36.8], [-4.7, 2.2, 36.8], [-1.9, 0.62, 36.8], [-1.9, 3.78, 34.82], [-4.7, 5.36, 34.82], [-1.89, 0.62, 34.83], [-4.7, 2.21, 34.81], [-3.75, 0.62, 34.17], [-0.95, 5.36, 34.17], [-3.75, 3.79, 34.15], [-0.95, 2.2, 34.16], [-0.91, 5.34, 32.19], [-3.74, 0.65, 32.19], [-0.95, 2.22, 32.17], [-3.77, 3.77, 32.17], [-2.8, 2.21, 31.45], [-5.66, 3.79, 31.49], [-2.78, 5.39, 31.54], [-5.59, 0.62, 31.59], [-2.74, 5.61, 29.61]], "largest_force_eV_per_A": 0.038}, "notes_on_the_results": {"warnings": ["The slab of BP carries a field, by which its levels are put 0.52 eV higher at the interface than in its middle. The values are less sure for that.", "Alone, the slab of BP has states deep in its gap, as a face that isn't fully reconstructed does. Its bare levels, the dipole and the work may therefore be far from a real surface's, and so may the line-up where the crystals hardly bond.", "The joined cell has rearranged, moving an atom of B in BP by 2.1 Å, and another search could end elsewhere.", "Alone, the slab of BP has rearranged, moving an atom of B by 2.2 Å. Its bare levels are that slab's, and the work is measured against it.", "The comparison with measurements ranked the pairs of endings by their works of separation less the learned potential's costs of cutting their faces, and wasn't repeated with this ranking."]}, "run_times": ["structure search with the learned potential PET-MAD and D3 (208 atoms): 634 s on 16 vCPUs (AMD EPYC).", "r²SCAN+rVV10 potentials and edges of a bulk crystal in our DFT code, 2 runs (2 to 8 atoms): 6 to 9 s each on 16 vCPUs (Intel Xeon).", "HSE06 band edges of a bulk crystal in our DFT code, 2 runs (2 to 8 atoms): 7 to 12 s each on 16 vCPUs (AMD EPYC, Intel Xeon).", "r²SCAN+rVV10 relaxation of a slab in our DFT code, 5 runs (64 to 208 atoms): 88 to 1,965 s each on 16 vCPUs (AMD EPYC, Intel Xeon).", "r²SCAN+rVV10 single point of a slab in our DFT code, 5 runs (64 to 208 atoms): 46 to 257 s each on 16 vCPUs (AMD EPYC).", "r²SCAN+rVV10 single points of two or three slabs that differ in their far faces, for the ranking, in our DFT code (72 to 80 atoms): 157 s on 16 vCPUs (Intel Xeon).", "HSE06 band edges of BaPdS₂, at listed points and over the zone, in our DFT code (8 atoms): 16 s on 16 vCPUs (AMD EPYC).", "HSE06 band edges of BP, at listed points and over the zone, in our DFT code (2 atoms): 7 s on 16 vCPUs (AMD EPYC)."]}